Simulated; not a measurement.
{"subject": "Diffusion of Mg along the Σ5 (210)[001] symmetric tilt boundary of Ir (fcc)", "series": ["Solutes and the host's own atoms diffusing along the Σ5 (210)[001] symmetric tilt boundary of Ir (fcc), in which the moving element changes", "Diffusion of Mg along grain boundaries of Ir (fcc), in which the boundary changes", "Diffusion of Mg along the Σ5 (210)[001] symmetric tilt boundary of metals, in which the host changes"], "method": "Plane-wave PAW r²SCAN, at a cutoff of 570 eV, with no spin–orbit coupling, zero-point energy, tunnelling or entropy. The periodic cell has 150 sites and one defect, 8.6 Å from its images. Its size is fixed, as are the atoms at its second boundary, 13.3 Å away. The perfect crystal's cell has 108 sites, and meshes that are about as dense. A learned potential proposed the defect's forms and the hops between them, some of several atoms at once, within about 4.5 Å of the boundary. An optimiser of ours then relaxed on r²SCAN's forces the forms that might be lowest, and the forms and saddles of the lowest routes, aiming at 0.03 eV/Å, on 5 k-points and with a Gaussian smearing of 0.25 eV. Those runs had no spin. It passed by those of the host's hops that the potential, corrected by the case's DFT results, put about 0.3 eV or more under their route's top. Hops in which atoms pass from site to site in a ring round the cell were left out. Each relaxed hop was traced from end to end, in steps that move no atom by more than about 1 Å, so a short one may have no points but its ends and its top. No frequencies were calculated. Each energy is a single point on 25 k-points, with a search for lower electronic states, extrapolated from a smearing of 0.15 eV. There the program solves a few k-points and interpolates to the rest, and the search's trials take a coarser mesh. The other methods are such single points on r²SCAN's deciding structures, on 25 k-points, scaled to their own volume of Ir: PBEsol (330 eV, lengths × 0.9959) and RPBE (330 eV, lengths × 1.011). Lengths, charges and moments are r²SCAN's. A route is a chain of hops that carries Mg on without end, at least partly along the named direction, and its migration barrier is its highest point over that defect's lowest form. A guest and its vacancy or extra atom travel together, within about half the cell's width, so routes on which they part are left out. Each activation energy counts from the lowest state in its own cell, so where the boundary binds the mover it can have a higher one than the crystal and still carry more. An activation energy adds the cost of forming that defect from the lowest state of Mg in the same cell, with the host's atoms taken from or given to the perfect crystal.", "known_errors": "In random cases without a gap, a second search, twice as hard and on another potential, changed the easiest direction's value by 0.03 eV on average (2% of the mean value), and by over 0.1 eV in 4 of 32, and the other direction's by 0.02 eV on average (1% of the mean value), and by over 0.1 eV in 3 of 32. In tests, mostly of metals' grain boundaries, a new search in a cell of about twice the area changed the easiest direction's value by 0.15 eV on average (8% of the mean value), and by over 0.1 eV in 7 of 12, and the other direction's by 0.13 eV on average (6% of the mean value), and by over 0.1 eV in 3 of 11. One ordered boundary or interface at 0 K isn't a real one, which is more disordered and has many routes.", "lab_check": "This sort missed its lab check, of activation energies in metals. Differences between guests in one metal were off by 0.41 eV, or 148% of their measured size. Differences between metals' self-diffusion were off by 0.50 eV, or 54% of their measured size. Most guests' measurements are of the triple product, which includes segregation, and were compared with the route's top over the guest in the perfect crystal. The median of three of our higher-energy boundaries stood for a polycrystal. Each was taken in its easiest direction, though a real polycrystal needs the harder ones too.", "clean_boundary": {"method": "r²SCAN", "crystal": "fcc", "sigma": 5, "disorientation_deg": 36.87, "energy_J_m2": 1.634, "excess_volume_A": 0.4, "work_of_separation_J_m2": 5.07, "roomiest_hole_radius_A": 2.25, "roomiest_hole_radius_in_the_bulk_A": 1.92, "repeat_in_coincidence_cells": 1, "found_by": "A search of 5,099 trials on interatomic potentials, ranked by the learned PET-MAD, varied the grains' slide, the boundary's number of atoms and its repeat, at the crystal's composition. r²SCAN relaxed the lowest candidates, and this is the lowest of those that ended soundly, or the simplest that ties with it."}, "in_the_perfect_crystal": [{"defect": "Mg on a site", "searched": {"PET-MAD": {"starts": 5, "forms": 1}, "r²SCAN": {"forms": 1}}, "forms": [{"form": "A", "Mg": {"neighbours_A": {"Ir": [2.73, 2.73, 2.73, 2.73, 2.73, 2.73, 2.73, 2.73, 2.73, 2.73, 2.73, 2.73]}, "next_atom_beyond_those_A": 3.82, "Voronoi_volume_A3": 14.4, "from_the_nearest_Ir_site_A": 0.0, "Bader_charge_e": 1.64}, "over_the_lowest_form_eV": {"r²SCAN": 0.0}}], "lowest_form_over_the_lowest_state_of_Mg_here_eV": {"r²SCAN": 0.0, "PBEsol": 0.0, "RPBE": 0.0}}, {"defect": "Mg in place of Ir, with one Ir vacancy", "searched": {"PET-MAD": {"starts": 20, "forms": 5, "paths": 14}, "r²SCAN": {"forms": 4, "paths": 2, "further_tops_looked_at": 1}}, "forms": [{"form": "A", "Mg": {"neighbours_A": {"Ir": [2.72, 2.72, 2.72, 2.72, 2.73, 2.73, 2.75, 2.75, 2.75, 2.75, 2.75, 2.79]}, "next_atom_beyond_those_A": 3.79, "Voronoi_volume_A3": 14.5, "from_the_nearest_Ir_site_A": 0.04, "Bader_charge_e": 1.65}, "emptiest_Ir_site_before_it_was_emptied": {"neighbours_A": {"Ir": [2.72, 2.72, 2.72, 2.72, 2.72, 2.72, 2.72, 2.72, 2.72, 2.72, 2.72, 2.72]}, "next_atom_beyond_those_A": 3.84, "Voronoi_volume_A3": 14.2}, "nearest_atom_to_that_site_now_A": 2.64, "Mg_to_that_A": 5.39, "over_the_lowest_form_eV": {"r²SCAN": 0.0}}, {"form": "B", "Mg": {"neighbours_A": {"Ir": [2.73, 2.73, 2.73, 2.73, 2.73, 2.73, 2.73, 2.73, 2.73, 2.73, 2.73, 2.73]}, "next_atom_beyond_those_A": 3.82, "Voronoi_volume_A3": 14.4, "from_the_nearest_Ir_site_A": 0.01, "Bader_charge_e": 1.64}, "emptiest_Ir_site_before_it_was_emptied": {"neighbours_A": {"Ir": [2.72, 2.72, 2.72, 2.72, 2.72, 2.72, 2.72, 2.72, 2.72, 2.72, 2.72, 2.72]}, "next_atom_beyond_those_A": 3.84, "Voronoi_volume_A3": 14.2}, "nearest_atom_to_that_site_now_A": 2.67, "Mg_to_that_A": 7.19, "over_the_lowest_form_eV": {"r²SCAN": 0.03}}, {"form": "C", "Mg": {"neighbours_A": {"Ir": [2.72, 2.72, 2.73, 2.73, 2.73, 2.73, 2.73, 2.73, 2.73, 2.73, 2.75, 2.75]}, "next_atom_beyond_those_A": 3.82, "Voronoi_volume_A3": 14.4, "from_the_nearest_Ir_site_A": 0.01, "Bader_charge_e": 1.64}, "emptiest_Ir_site_before_it_was_emptied": {"neighbours_A": {"Ir": [2.72, 2.72, 2.72, 2.72, 2.72, 2.72, 2.72, 2.72, 2.72, 2.72, 2.72, 2.72]}, "next_atom_beyond_those_A": 3.84, "Voronoi_volume_A3": 14.2}, "nearest_atom_to_that_site_now_A": 2.67, "Mg_to_that_A": 4.7, "over_the_lowest_form_eV": {"r²SCAN": 0.13}}, {"form": "D", "Mg": {"neighbours_A": {"Ir": [2.68, 2.68, 2.68, 2.68, 2.72, 2.72, 2.8, 2.8, 2.8, 2.8, 2.87]}, "next_atom_beyond_those_A": 3.67, "Voronoi_volume_A3": 16.0, "from_the_nearest_Ir_site_A": 0.16, "Bader_charge_e": 1.64}, "emptiest_Ir_site_before_it_was_emptied": {"neighbours_A": {"Ir": [2.72, 2.72, 2.72, 2.72, 2.72, 2.72, 2.72, 2.72, 2.72, 2.72, 2.72, 2.72]}, "next_atom_beyond_those_A": 3.84, "Voronoi_volume_A3": 14.2}, "nearest_atom_to_that_site_now_A": 2.56, "Mg_to_that_A": 2.56, "over_the_lowest_form_eV": {"r²SCAN": 0.13}}], "lowest_form_over_the_lowest_state_of_Mg_here_eV": {"r²SCAN": 1.59, "PBEsol": 1.84, "RPBE": 1.51}, "main_hops": [{"hop": 1, "between_forms": ["D", "D"], "atoms_that_move_A": [["Mg", 2.4]], "Mg_at_the_top": {"neighbours_A": {"Ir": [2.48, 2.48, 2.48, 2.48]}, "next_atom_beyond_those_A": 2.98, "Voronoi_volume_A3": 17.9, "Bader_charge_e": 1.63}, "top_over_its_two_ends_eV": {"r²SCAN": [0.8, 0.8]}, "top_over_the_lowest_form_eV": {"r²SCAN": 0.93}}, {"hop": 2, "between_forms": ["D", "C"], "atoms_that_move_A": [["Ir", 2.63]], "Ir_at_the_top": {"neighbours_A": {"Ir": [2.47, 2.48, 2.49, 2.51, 2.85, 2.92, 2.94, 2.97]}, "next_atom_beyond_those_A": 3.45, "Voronoi_volume_A3": 17.7, "Bader_charge_e": 0.06}, "top_over_its_two_ends_eV": {"r²SCAN": [2.53, 2.53]}, "top_over_the_lowest_form_eV": {"r²SCAN": 2.66}}], "lowest_route_in_any_direction": {"hops_in_a_repeat": 7, "repeat_A": 2.72, "highest_hop": 2, "migration_barrier_eV": {"r²SCAN": 2.66, "PBEsol": 2.75, "RPBE": 2.46}}}, {"defect": "Mg as an interstitial, or on a site beside an interstitial Ir atom", "not_calculated": "The learned potential put this defect's forms, and any routes that it found, over 1 eV above another's."}], "at_the_boundary": [{"defect": "Mg on a site", "searched": {"PET-MAD": {"starts": 26, "forms": 10}, "r²SCAN": {"forms": 1}}, "forms": [{"form": "A", "Mg": {"height_A": 0.03, "neighbours_A": {"Ir": [2.84, 2.85, 2.86, 2.86, 2.87, 2.87, 2.87, 2.88, 2.88, 2.88, 2.91, 2.91]}, "next_atom_beyond_those_A": 3.82, "Voronoi_volume_A3": 17.5, "from_the_nearest_Ir_site_A": 0.02, "Bader_charge_e": 1.65}, "over_the_lowest_form_eV": {"r²SCAN": 0.0}}], "lowest_form_over_the_lowest_state_of_Mg_here_eV": {"r²SCAN": 0.0, "PBEsol": 0.0, "RPBE": 0.0}}, {"defect": "Mg in place of Ir, with one Ir vacancy", "searched": {"PET-MAD": {"starts": 224, "forms": 259, "paths": 1453}, "r²SCAN": {"forms": 21, "paths": 14, "further_tops_looked_at": 39}}, "forms": [{"form": "A", "Mg": {"height_A": 0.04, "neighbours_A": {"Ir": [2.71, 2.75, 2.75]}, "next_atom_beyond_those_A": 3.14, "Voronoi_volume_A3": 20.8, "from_the_nearest_Ir_site_A": 1.2, "Bader_charge_e": 1.65}, "emptiest_Ir_site_before_it_was_emptied": {"height_A": 1.17, "neighbours_A": {"Ir": [2.41, 2.62, 2.62, 2.62, 2.64, 2.69, 2.69, 2.83, 2.85, 2.85]}, "next_atom_beyond_those_A": 3.68, "Voronoi_volume_A3": 14.9}, "nearest_atom_to_that_site_now_A": 1.21, "Mg_to_that_A": 1.21, "over_the_lowest_form_eV": {"r²SCAN": 0.0}}, {"form": "B", "Mg": {"height_A": 2.65, "neighbours_A": {"Ir": [2.6, 2.61, 2.73, 2.73, 2.74, 2.75, 2.75, 2.77, 2.78, 2.78, 2.8, 2.88]}, "next_atom_beyond_those_A": 3.82, "Voronoi_volume_A3": 14.6, "from_the_nearest_Ir_site_A": 0.1, "Bader_charge_e": 1.65}, "emptiest_Ir_site_before_it_was_emptied": {"height_A": 1.17, "neighbours_A": {"Ir": [2.41, 2.62, 2.62, 2.62, 2.64, 2.69, 2.69, 2.83, 2.85, 2.85]}, "next_atom_beyond_those_A": 3.68, "Voronoi_volume_A3": 14.9}, "nearest_atom_to_that_site_now_A": 2.21, "Mg_to_that_A": 3.77, "over_the_lowest_form_eV": {"r²SCAN": 1.13}}, {"form": "C", "Mg": {"height_A": 1.66, "neighbours_A": {"Ir": [2.65, 2.7, 2.76, 2.79, 2.81, 2.83, 2.84, 2.84, 2.92, 2.94]}, "next_atom_beyond_those_A": 3.53, "Voronoi_volume_A3": 17.8, "from_the_nearest_Ir_site_A": 0.2, "Bader_charge_e": 1.64}, "emptiest_Ir_site_before_it_was_emptied": {"height_A": 2.75, "neighbours_A": {"Ir": [2.62, 2.62, 2.71, 2.71, 2.71, 2.72, 2.74, 2.74, 2.74, 2.74, 2.74, 2.92]}, "next_atom_beyond_those_A": 3.82, "Voronoi_volume_A3": 14.3}, "nearest_atom_to_that_site_now_A": 2.44, "Mg_to_that_A": 2.73, "over_the_lowest_form_eV": {"r²SCAN": 1.19}}, {"form": "D", "Mg": {"height_A": 2.54, "neighbours_A": {"Ir": [2.59, 2.66, 2.69, 2.7, 2.71, 2.8, 2.83, 2.87, 2.93, 2.97, 3.06]}, "next_atom_beyond_those_A": 3.54, "Voronoi_volume_A3": 17.0, "from_the_nearest_Ir_site_A": 0.36, "Bader_charge_e": 1.64}, "emptiest_Ir_site_before_it_was_emptied": {"height_A": 1.84, "neighbours_A": {"Ir": [2.62, 2.69, 2.69, 2.74, 2.74, 2.74, 2.75, 2.77, 2.77, 2.8, 2.8]}, "next_atom_beyond_those_A": 3.74, "Voronoi_volume_A3": 15.5}, "nearest_atom_to_that_site_now_A": 2.39, "Mg_to_that_A": 2.39, "over_the_lowest_form_eV": {"r²SCAN": 1.42}}, {"form": "E", "Mg": {"height_A": 1.21, "neighbours_A": {"Ir": [2.43, 2.63, 2.65, 2.65, 2.7, 2.72, 2.76, 2.77, 2.95, 2.96]}, "next_atom_beyond_those_A": 3.69, "Voronoi_volume_A3": 15.6, "from_the_nearest_Ir_site_A": 0.12, "Bader_charge_e": 1.62}, "emptiest_Ir_site_before_it_was_emptied": {"height_A": 1.84, "neighbours_A": {"Ir": [2.62, 2.69, 2.69, 2.74, 2.74, 2.74, 2.75, 2.77, 2.77, 2.8, 2.8]}, "next_atom_beyond_those_A": 3.74, "Voronoi_volume_A3": 15.5}, "nearest_atom_to_that_site_now_A": 2.49, "Mg_to_that_A": 3.95, "over_the_lowest_form_eV": {"r²SCAN": 1.67}}, {"form": "F", "Mg": {"height_A": 1.22, "neighbours_A": {"Ir": [2.42, 2.6, 2.63, 2.63, 2.7, 2.7, 2.73, 2.74, 2.91, 2.95, 3.26]}, "next_atom_beyond_those_A": 3.66, "Voronoi_volume_A3": 15.0, "from_the_nearest_Ir_site_A": 0.12, "Bader_charge_e": 1.63}, "emptiest_Ir_site_before_it_was_emptied": {"height_A": 1.17, "neighbours_A": {"Ir": [2.41, 2.62, 2.62, 2.62, 2.64, 2.69, 2.69, 2.83, 2.85, 2.85]}, "next_atom_beyond_those_A": 3.68, "Voronoi_volume_A3": 14.9}, "nearest_atom_to_that_site_now_A": 2.03, "Mg_to_that_A": 4.52, "host_atoms_well_off_their_sites": 1, "over_the_lowest_form_eV": {"r²SCAN": 1.69}}], "lowest_form_over_the_lowest_state_of_Mg_here_eV": {"r²SCAN": 0.77, "PBEsol": 0.77, "RPBE": 0.7}, "main_hops": [{"hop": 1, "between_forms": ["D", "C"], "atoms_that_move_A": [["Mg", 2.38]], "Mg_at_the_top": {"height_A": 2.11, "neighbours_A": {"Ir": [2.52, 2.55, 2.59, 2.61]}, "next_atom_beyond_those_A": 2.91, "Voronoi_volume_A3": 19.2, "Bader_charge_e": 1.63}, "top_over_its_two_ends_eV": {"r²SCAN": [0.35, 0.58]}, "top_over_the_lowest_form_eV": {"r²SCAN": 1.77}}, {"hop": 2, "between_forms": ["D", "B"], "atoms_that_move_A": [["Ir", 2.72]], "Ir_at_the_top": {"height_A": 1.13, "neighbours_A": {"Ir": [2.49, 2.55, 2.59, 2.59, 2.78, 2.95, 3.08], "Mg": [3.07]}, "next_atom_beyond_those_A": 3.34, "Voronoi_volume_A3": 18.6, "Bader_charge_e": -0.04}, "top_over_its_two_ends_eV": {"r²SCAN": [0.77, 1.06]}, "top_over_the_lowest_form_eV": {"r²SCAN": 2.19}}, {"hop": 3, "between_forms": ["A", "E"], "atoms_that_move_A": [["Ir", 2.72], ["Mg", 1.17]], "Mg_at_the_top": {"height_A": 1.07, "neighbours_A": {"Ir": [2.45, 2.61, 2.69, 2.73, 2.76, 2.76, 2.81, 2.88, 2.89, 2.93]}, "next_atom_beyond_those_A": 3.69, "Voronoi_volume_A3": 16.2, "Bader_charge_e": 1.62}, "top_over_its_two_ends_eV": {"r²SCAN": [2.37, 0.7]}, "top_over_the_lowest_form_eV": {"r²SCAN": 2.37}}, {"hop": 4, "between_forms": ["F", "E"], "atoms_that_move_A": [["Ir", 2.09]], "Ir_at_the_top": {"height_A": 1.12, "neighbours_A": {"Ir": [2.44, 2.54, 2.58, 2.59, 2.8, 2.85]}, "next_atom_beyond_those_A": 3.19, "Voronoi_volume_A3": 18.6, "Bader_charge_e": 0.04}, "top_over_its_two_ends_eV": {"r²SCAN": [0.78, 0.8]}, "top_over_the_lowest_form_eV": {"r²SCAN": 2.47}}], "lowest_route_along_[001]": {"hops_in_a_repeat": 6, "repeat_A": {"[001]": 3.85, "[1-20]": 0.0}, "highest_hop": 2, "migration_barrier_eV": {"r²SCAN": 2.19, "PBEsol": 2.44, "RPBE": 2.11}}, "lowest_route_along_[1-20]": {"hops_in_a_repeat": 15, "repeat_A": {"[001]": 1.92, "[1-20]": 4.3}, "highest_hop": 4, "migration_barrier_eV": {"r²SCAN": 2.47, "PBEsol": 2.65, "RPBE": 2.37}}}, {"defect": "Mg as an interstitial, or on a site beside an interstitial Ir atom", "searched": {"PET-MAD": {"starts": 145, "forms": 41, "paths": 621}, "r²SCAN": {"forms": 5, "paths": 4, "further_tops_looked_at": 5}}, "forms": [{"form": "A", "Mg": {"height_A": 0.03, "neighbours_A": {"Ir": [2.77, 2.78, 2.8, 2.86, 2.89, 2.89, 2.92, 2.93, 2.94, 2.95, 3.02, 3.03, 3.04]}, "next_atom_beyond_those_A": 3.74, "Voronoi_volume_A3": 17.5, "from_the_nearest_Ir_site_A": 0.11, "Bader_charge_e": 1.65}, "Ir_atom_farthest_off_a_site": {"height_A": 0.08, "neighbours_A": {"Ir": [2.39, 2.41, 2.52, 2.53, 2.55, 2.55, 2.6, 2.75], "Mg": [2.78]}, "next_atom_beyond_those_A": 3.12, "Voronoi_volume_A3": 13.1, "from_the_nearest_Ir_site_A": 2.1}, "Mg_to_that_A": 2.78, "host_atoms_well_off_their_sites": 1, "over_the_lowest_form_eV": {"r²SCAN": 0.0}}, {"form": "B", "Mg": {"height_A": 0.03, "neighbours_A": {"Ir": [2.61, 2.72, 2.73, 2.85, 2.85, 2.85, 2.85, 3.0, 3.01, 3.03, 3.03, 3.05, 3.05]}, "next_atom_beyond_those_A": 3.81, "Voronoi_volume_A3": 16.9, "from_the_nearest_Ir_site_A": 0.15, "Bader_charge_e": 1.65}, "Ir_atom_farthest_off_a_site": {"height_A": 0.04, "neighbours_A": {"Ir": [2.41, 2.41, 2.52, 2.52, 2.52, 2.52, 2.76, 2.76], "Mg": [2.61]}, "next_atom_beyond_those_A": 3.2, "Voronoi_volume_A3": 13.2, "from_the_nearest_Ir_site_A": 2.13}, "Mg_to_that_A": 2.61, "host_atoms_well_off_their_sites": 1, "over_the_lowest_form_eV": {"r²SCAN": 0.04}}, {"form": "C", "Mg": {"height_A": 0.04, "neighbours_A": {"Ir": [2.37, 2.38, 2.5, 2.5, 2.5, 2.5, 2.57, 2.76, 2.76]}, "next_atom_beyond_those_A": 3.14, "Voronoi_volume_A3": 12.7, "from_the_nearest_Ir_site_A": 2.15, "Bader_charge_e": 1.6}, "over_the_lowest_form_eV": {"r²SCAN": 0.26}}, {"form": "D", "Mg": {"height_A": 1.19, "neighbours_A": {"Ir": [2.49, 2.49, 2.52, 2.6, 2.68, 2.69, 2.81, 2.82, 2.86, 3.06, 3.17]}, "next_atom_beyond_those_A": 3.53, "Voronoi_volume_A3": 15.0, "from_the_nearest_Ir_site_A": 0.28, "Bader_charge_e": 1.62}, "Ir_atom_farthest_off_a_site": {"height_A": 0.1, "neighbours_A": {"Ir": [2.36, 2.45, 2.53, 2.54, 2.56, 2.59, 2.78, 2.79, 2.97], "Mg": [2.52]}, "next_atom_beyond_those_A": 3.36, "Voronoi_volume_A3": 13.1, "from_the_nearest_Ir_site_A": 2.04}, "Mg_to_that_A": 2.52, "host_atoms_well_off_their_sites": 1, "over_the_lowest_form_eV": {"r²SCAN": 0.5}}], "lowest_form_over_the_lowest_state_of_Mg_here_eV": {"r²SCAN": 1.79, "PBEsol": 1.79, "RPBE": 1.59}, "main_hops": [{"hop": 1, "between_forms": ["C", "D"], "atoms_that_move_A": [["Ir", 2.21], ["Mg", 2.15]], "Mg_at_the_top": {"height_A": 0.39, "neighbours_A": {"Ir": [2.38, 2.46, 2.52, 2.63, 2.63, 2.67, 2.68, 2.78, 2.92]}, "next_atom_beyond_those_A": 3.21, "Voronoi_volume_A3": 14.4, "Bader_charge_e": 1.61}, "top_over_its_two_ends_eV": {"r²SCAN": [1.29, 1.06]}, "top_over_the_lowest_form_eV": {"r²SCAN": 1.56}}, {"hop": 2, "between_forms": ["D", "D"], "atoms_that_move_A": [["Ir", 2.43], ["Ir", 2.43]], "Ir_at_the_top": {"height_A": 0.43, "neighbours_A": {"Mg": [2.42], "Ir": [2.43, 2.46, 2.52, 2.68, 2.7, 2.79, 2.8]}, "next_atom_beyond_those_A": 3.11, "Voronoi_volume_A3": 14.9, "Bader_charge_e": -0.21}, "top_over_its_two_ends_eV": {"r²SCAN": [1.12, 1.12]}, "top_over_the_lowest_form_eV": {"r²SCAN": 1.62}}, {"hop": 3, "between_forms": ["A", "C"], "atoms_that_move_A": [["Ir", 2.57], ["Mg", 2.35]], "Mg_at_the_top": {"height_A": 0.04, "neighbours_A": {"Ir": [2.38, 2.44, 2.44, 2.61, 2.61, 2.83, 2.84]}, "next_atom_beyond_those_A": 3.08, "Voronoi_volume_A3": 15.6, "Bader_charge_e": 1.62}, "top_over_its_two_ends_eV": {"r²SCAN": [2.05, 1.79]}, "top_over_the_lowest_form_eV": {"r²SCAN": 2.05}}], "lowest_route_along_[001]": {"hops_in_a_repeat": 3, "repeat_A": {"[001]": 3.84, "[1-20]": 0.0}, "highest_hop": 2, "migration_barrier_eV": {"r²SCAN": 1.62, "PBEsol": 1.71, "RPBE": 1.69}}, "lowest_route_along_[1-20]": {"hops_in_a_repeat": 2, "repeat_A": {"[001]": 1.92, "[1-20]": 4.3}, "highest_hop": 3, "migration_barrier_eV": {"r²SCAN": 2.05, "PBEsol": 2.12, "RPBE": 1.98}}}], "result": {"in the perfect crystal": {"carried_in_r²SCAN_by": "Mg in place of Ir, with one Ir vacancy", "activation_energy_eV": {"r²SCAN": 4.26, "PBEsol": 4.59, "RPBE": 3.97}}, "along [001]": {"carried_in_r²SCAN_by": "Mg in place of Ir, with one Ir vacancy", "activation_energy_eV": {"r²SCAN": 2.97, "PBEsol": 3.2, "RPBE": 2.81}}, "along [1-20]": {"carried_in_r²SCAN_by": "Mg in place of Ir, with one Ir vacancy", "activation_energy_eV": {"r²SCAN": 3.25, "PBEsol": 3.41, "RPBE": 3.07}}, "segregation_energy_eV_negative_if_bound": {"r²SCAN": -0.52, "PBEsol": -0.6, "RPBE": -0.59}, "easiest_top_over_the_lowest_state_in_the_perfect_crystal_eV": {"r²SCAN": 2.45, "PBEsol": 2.61, "RPBE": 2.22}, "easiest_direction_less_the_perfect_crystal_eV": {"r²SCAN": -1.29, "PBEsol": -1.39, "RPBE": -1.16}, "agreement": "The methods agree on the sign. In r²SCAN, PBEsol and RPBE the activation energy is lower along the boundary. They span 0.23 eV, or 17% of the largest.", "with_the_segregation_energy_counted": {"about": "That difference plus the segregation energy is the change in the activation energy of the flux of Mg, while it's dilute and in equilibrium with the perfect crystal. A strongly bound one soon fills its sites, and then gains less.", "easiest_direction_less_the_perfect_crystal_eV": {"r²SCAN": -1.81, "PBEsol": -1.98, "RPBE": -1.75}, "agreement": "The methods agree on the sign. In r²SCAN, PBEsol and RPBE that flux has a lower activation energy along the boundary. They span 0.23 eV, or 12% of the largest."}, "log10_rates": {"about": "The common logarithm of (kT/h) exp(−E/kT), per second, with that activation energy as E. The prefactor is assumed, and entropies and correlation are left out, so it may be off by a few powers of ten.", "at_100_C": {"easiest direction": {"r²SCAN": -27.2, "PBEsol": -30.3, "RPBE": -25.1, "spread": 5.2}, "perfect crystal": {"r²SCAN": -44.6, "PBEsol": -49.1, "RPBE": -40.7, "spread": 8.4}}, "at_400_C": {"easiest direction": {"r²SCAN": -9.1, "PBEsol": -10.8, "RPBE": -7.9, "spread": 2.9}, "perfect crystal": {"r²SCAN": -18.7, "PBEsol": -21.2, "RPBE": -16.6, "spread": 4.6}}}}, "structures": {"of": "Mg in place of Ir, with one Ir vacancy, at the boundary, relaxed in r²SCAN", "cell_A": [[9.6125, 4.2988, 0.0], [0.0, 8.5976, 0.0], [0.0, 0.0, 26.6006]], "boundary_at_z_A": 13.3, "symbols": "Ir Ir Ir Ir Ir Ir Ir Ir Ir Ir Ir Ir Ir Ir Ir Ir Ir Ir Ir Ir Ir Ir Ir Ir Ir Ir Ir Ir Ir Ir Ir Ir Ir Ir Ir Ir Ir Ir Ir Ir Ir Ir Ir Ir Ir Ir Ir Ir Ir Ir Ir Ir Ir Ir Ir Ir Ir Ir Ir Ir Ir Ir Ir Ir Ir Ir Ir Ir Ir Ir Ir Ir Ir Ir Ir Ir Ir Ir Ir Ir Ir Ir Ir Ir Ir Ir Ir Ir Ir Ir Ir Ir Ir Ir Ir Ir Ir Ir Ir Ir Ir Ir Ir Ir Ir Ir Ir Ir Ir Ir Ir Ir Ir Ir Ir Ir Ir Ir Ir Ir Ir Ir Ir Ir Ir Ir Ir Ir Ir Ir Ir Ir Ir Ir Ir Ir Ir Ir Ir Ir Ir Ir Ir Ir Ir Ir Ir Ir Mg", "lowest_form_A": [[3.84, 0.48, 1.17], [3.84, 3.02, 1.84], [3.84, 3.0, 24.7], [3.84, 0.45, 25.37], [1.92, 2.21, 26.58], [5.77, 4.78, 1.17], [5.77, 7.32, 1.84], [5.77, 7.3, 24.7], [5.77, 4.75, 25.37], [3.84, 6.51, 26.58], [7.69, 9.08, 1.17], [7.69, 11.62, 1.84], [7.69, 11.59, 24.7], [7.69, 9.05, 25.37], [5.77, 10.81, 26.58], [9.61, 4.78, 1.17], [9.61, 7.32, 1.84], [9.61, 7.3, 24.7], [9.61, 4.75, 25.37], [7.69, 6.51, 26.58], [11.54, 9.08, 1.17], [11.54, 11.62, 1.84], [11.54, 11.59, 24.7], [11.54, 9.05, 25.37], [9.61, 10.81, 26.58], [1.92, 1.3, 2.76], [1.92, 3.86, 3.65], [3.84, 2.16, 4.46], [1.92, 0.44, 5.34], [1.92, 3.02, 6.26], [3.84, 1.31, 7.03], [3.84, 3.89, 7.95], [1.92, 2.19, 8.86], [3.84, 0.47, 9.61], [3.79, 3.03, 10.6], [1.92, 1.32, 11.42], [3.96, 2.02, 13.27], [1.92, 1.3, 15.12], [3.79, 3.02, 15.94], [3.84, 0.46, 16.92], [1.92, 2.17, 17.68], [3.84, 3.87, 18.59], [3.84, 1.29, 19.51], [1.92, 3.0, 20.28], [1.92, 0.42, 21.2], [3.84, 2.14, 22.08], [1.92, 3.83, 22.89], [1.92, 1.27, 23.78], [3.84, 5.6, 2.76], [3.84, 8.16, 3.65], [5.77, 6.46, 4.47], [3.85, 4.73, 5.35], [3.85, 7.31, 6.25], [5.78, 5.61, 7.04], [5.76, 8.19, 7.92], [3.84, 6.46, 8.82], [5.76, 4.76, 9.61], [5.77, 7.32, 10.49], [3.86, 5.6, 11.42], [3.87, 8.15, 12.06], [5.79, 6.39, 13.27], [3.87, 8.14, 14.48], [3.86, 5.59, 15.12], [5.77, 7.31, 16.05], [5.76, 4.74, 16.93], [3.84, 6.44, 17.72], [5.76, 8.17, 18.62], [5.78, 5.59, 19.5], [3.85, 7.29, 20.29], [3.85, 4.71, 21.19], [5.77, 6.43, 22.07], [3.84, 8.13, 22.88], [3.84, 5.57, 23.78], [5.77, 9.9, 2.75], [5.77, 12.46, 3.65], [7.69, 10.76, 4.47], [5.76, 9.03, 5.34], [5.76, 11.62, 6.24], [7.68, 9.91, 7.04], [7.69, 12.49, 7.92], [5.75, 10.77, 8.8], [7.69, 9.05, 9.61], [7.68, 11.62, 10.49], [5.78, 9.9, 11.39], [5.76, 12.44, 12.07], [7.67, 10.69, 13.27], [5.76, 12.42, 14.47], [5.78, 9.89, 15.15], [7.68, 11.61, 16.05], [7.7, 9.04, 16.93], [5.76, 10.75, 17.74], [7.69, 12.47, 18.62], [7.68, 9.89, 19.5], [5.76, 11.6, 20.3], [5.76, 9.01, 21.2], [7.69, 10.73, 22.07], [5.77, 12.44, 22.89], [5.77, 9.88, 23.78], [7.69, 5.6, 2.75], [7.69, 8.16, 3.65], [9.61, 6.46, 4.47], [7.69, 4.73, 5.34], [7.7, 7.32, 6.24], [9.62, 5.61, 7.03], [9.62, 8.19, 7.95], [7.7, 6.47, 8.8], [9.62, 4.77, 9.61], [9.67, 7.33, 10.6], [7.68, 5.6, 11.39], [7.7, 8.14, 12.07], [9.49, 6.32, 13.27], [7.7, 8.12, 14.47], [7.68, 5.59, 15.15], [9.67, 7.32, 15.94], [9.62, 4.76, 16.92], [7.7, 6.45, 17.74], [9.62, 8.17, 18.59], [9.62, 5.59, 19.51], [7.7, 7.3, 20.3], [7.69, 4.71, 21.2], [9.61, 6.44, 22.08], [7.69, 8.14, 22.89], [7.69, 5.58, 23.78], [9.61, 9.9, 2.76], [9.61, 12.46, 3.65], [11.54, 10.75, 4.49], [9.61, 9.03, 5.35], [9.61, 11.61, 6.25], [11.54, 9.9, 7.06], [11.54, 12.49, 7.93], [9.62, 10.76, 8.82], [11.54, 9.05, 9.7], [11.53, 11.6, 10.55], [9.6, 9.9, 11.42], [9.58, 12.45, 12.06], [11.53, 10.87, 13.27], [9.58, 12.44, 14.48], [9.6, 9.89, 15.12], [11.54, 11.58, 15.99], [11.54, 9.03, 16.84], [9.62, 10.74, 17.72], [11.54, 12.47, 18.61], [11.54, 9.88, 19.48], [9.61, 11.59, 20.29], [9.61, 9.01, 21.19], [11.54, 10.73, 22.05], [9.61, 12.43, 22.88], [9.61, 9.87, 23.78], [1.92, 3.86, 13.26]], "top_of_the_easiest_route_A": [[3.84, 0.48, 1.17], [3.84, 3.02, 1.84], [3.84, 3.0, 24.7], [3.84, 0.45, 25.37], [1.92, 2.21, 26.58], [5.77, 4.78, 1.17], [5.77, 7.32, 1.84], [5.77, 7.3, 24.7], [5.77, 4.75, 25.37], [3.84, 6.51, 26.58], [7.69, 9.08, 1.17], [7.69, 11.62, 1.84], [7.69, 11.59, 24.7], [7.69, 9.05, 25.37], [5.77, 10.81, 26.58], [9.61, 4.78, 1.17], [9.61, 7.32, 1.84], [9.61, 7.3, 24.7], [9.61, 4.75, 25.37], [7.69, 6.51, 26.58], [11.54, 9.08, 1.17], [11.54, 11.62, 1.84], [11.54, 11.59, 24.7], [11.54, 9.05, 25.37], [9.61, 10.81, 26.58], [1.93, 1.3, 2.76], [1.94, 3.86, 3.65], [3.86, 2.16, 4.46], [1.94, 0.44, 5.34], [1.95, 3.02, 6.24], [3.88, 1.32, 7.05], [3.88, 3.91, 7.91], [1.97, 2.18, 8.81], [3.89, 0.46, 9.67], [3.9, 3.04, 10.5], [1.95, 1.31, 11.45], [2.0, 3.86, 12.05], [3.92, 2.24, 13.08], [1.73, 3.95, 14.4], [3.79, 0.37, 16.9], [1.87, 2.1, 17.78], [3.82, 3.86, 18.6], [3.82, 1.27, 19.46], [1.9, 2.99, 20.31], [1.9, 0.4, 21.2], [3.83, 2.12, 22.07], [1.91, 3.83, 22.88], [1.92, 1.27, 23.79], [3.85, 5.6, 2.75], [3.86, 8.16, 3.65], [5.78, 6.46, 4.46], [3.86, 4.74, 5.33], [3.87, 7.33, 6.25], [5.79, 5.62, 7.02], [5.8, 8.2, 7.94], [3.88, 6.49, 8.82], [5.8, 4.79, 9.6], [5.82, 7.33, 10.54], [3.89, 5.64, 11.44], [3.92, 8.16, 12.21], [5.8, 6.37, 13.27], [3.02, 8.82, 14.43], [3.83, 5.58, 15.15], [5.71, 7.28, 15.97], [5.73, 4.73, 16.93], [3.82, 6.39, 17.72], [5.73, 8.15, 18.6], [5.74, 5.57, 19.52], [3.82, 7.28, 20.29], [3.83, 4.7, 21.21], [5.75, 6.43, 22.08], [3.83, 8.13, 22.89], [3.84, 5.56, 23.77], [5.78, 9.9, 2.76], [5.78, 12.46, 3.65], [7.71, 10.76, 4.46], [5.79, 9.04, 5.34], [5.79, 11.62, 6.24], [7.72, 9.92, 7.02], [7.72, 12.5, 7.92], [5.81, 10.78, 8.8], [7.74, 9.09, 9.61], [7.74, 11.65, 10.5], [5.86, 9.91, 11.42], [5.83, 12.48, 12.06], [7.73, 10.72, 13.28], [5.73, 12.41, 14.48], [5.71, 9.86, 15.1], [7.63, 11.6, 16.02], [7.65, 9.03, 16.93], [5.73, 10.72, 17.72], [7.66, 12.44, 18.62], [7.66, 9.87, 19.52], [5.74, 11.58, 20.28], [5.74, 9.0, 21.2], [7.67, 10.73, 22.09], [5.76, 12.42, 22.89], [5.76, 9.87, 23.78], [7.7, 5.6, 2.75], [7.7, 8.16, 3.65], [9.63, 6.46, 4.46], [7.71, 4.74, 5.33], [7.71, 7.33, 6.24], [9.64, 5.62, 7.02], [9.65, 8.21, 7.92], [7.73, 6.48, 8.79], [9.65, 4.79, 9.6], [9.65, 7.35, 10.49], [7.74, 5.63, 11.4], [7.76, 8.18, 12.08], [9.57, 6.47, 13.31], [7.65, 8.1, 14.49], [7.69, 5.58, 15.15], [9.66, 7.24, 16.01], [9.58, 4.74, 16.94], [7.65, 6.44, 17.75], [9.58, 8.14, 18.62], [9.57, 5.58, 19.52], [7.66, 7.28, 20.3], [7.67, 4.7, 21.2], [9.6, 6.43, 22.09], [7.68, 8.13, 22.89], [7.68, 5.57, 23.78], [9.62, 9.9, 2.75], [9.63, 12.46, 3.65], [11.55, 10.76, 4.46], [9.64, 9.04, 5.34], [9.64, 11.63, 6.24], [11.57, 9.92, 7.02], [11.57, 12.51, 7.94], [9.67, 10.79, 8.81], [11.58, 9.09, 9.61], [11.59, 11.65, 10.55], [9.66, 9.94, 11.43], [9.64, 12.5, 12.09], [11.58, 10.79, 13.34], [9.63, 12.44, 14.51], [9.55, 9.91, 15.18], [11.49, 11.56, 16.09], [11.49, 9.02, 16.93], [9.55, 10.73, 17.77], [11.5, 12.45, 18.61], [11.51, 9.87, 19.52], [9.59, 11.58, 20.31], [9.58, 9.0, 21.2], [11.52, 10.73, 22.08], [9.6, 12.43, 22.89], [9.61, 9.87, 23.78], [3.63, 2.88, 15.86]]}, "run_times": ["search for forms and paths on the learned potential PET-MAD, 22 runs (107 to 151 atoms): 2 to 2,163 s each on 8 vCPUs (AMD EPYC, Intel Xeon).", "search for forms and paths on the learned potential PET-MAD, 2 runs (149 to 151 atoms): 4,738 to 6,941 s each on 16 vCPUs (AMD EPYC).", "force constants on the learned potential PET-MAD, from which DFT's optimiser starts, 20 runs (149 to 151 atoms): 51 to 146 s each on 8 vCPUs (AMD EPYC, Intel Xeon).", "r²SCAN relaxations of forms, paths and saddles in the DFT code, 28 runs (149 to 151 atoms): 14 to 187 s each on one H100.", "r²SCAN single point, with a search for lower electronic states, in the DFT code, 25 runs (107 to 151 atoms): 41 to 110 s each on one H100.", "PBEsol stresses of the perfect crystal, for its lattice, in the DFT code (1 atoms): 5 s on 16 vCPUs (AMD EPYC).", "PBEsol single point, with a search for lower electronic states, in the DFT code, 8 runs (149 to 151 atoms): 24 to 43 s each on one H100.", "RPBE stresses of the perfect crystal, for its lattice, in the DFT code (1 atoms): 5 s on 16 vCPUs (AMD EPYC).", "RPBE single point, with a search for lower electronic states, in the DFT code, 8 runs (149 to 151 atoms): 26 to 43 s each on one H100.", "r²SCAN single point, with a search for lower electronic states, in the DFT code, 2 runs (108 to 150 atoms): 49 to 64 s each on one H200.", "PBEsol single point, with a search for lower electronic states, in the DFT code (150 atoms): 23 s on one H200.", "RPBE single point, with a search for lower electronic states, in the DFT code (150 atoms): 28 s on one H200.", "r²SCAN relaxations of forms, paths and saddles in the DFT code, 6 runs (107 to 108 atoms): 341 to 806 s each on 8 vCPUs (AMD EPYC, AMD EPYC 9755, Intel Xeon).", "PBEsol single point, with a search for lower electronic states, in the DFT code, 5 runs (107 to 108 atoms): 218 to 272 s each on 8 vCPUs (AMD EPYC, AMD EPYC 9755).", "RPBE single point, with a search for lower electronic states, in the DFT code, 5 runs (107 to 108 atoms): 241 to 415 s each on 8 vCPUs (AMD EPYC, AMD EPYC 9755)."]}